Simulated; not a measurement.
{"material": "Fm-3m VN(100) on P4₂/mnm FeGa₃(001)", "family": "metals on semiconductors and insulators", "design": {"substrate": "FeGa3", "film": "VN", "fit": 1}, "method": "One abrupt interface between two stoichiometric slabs in vacuum, at 0 K, with the film strained to the substrate. Indices are on the axes of each space group's standard setting. Each crystal was relaxed beforehand in r²SCAN+rVV10 in VASP. The learned potential PET-MAD ranked its faces and endings, and with D3 chose the arrangement, and but for magnetic metals and some other magnets set the film's thinning and inner displacements and each slab's far face, which DFT holds as they are. r²SCAN+rVV10 in our DFT code (PAW, 480 eV, dipole correction) relaxed up to 6 Å on each side of the interface, and the same atoms of each slab alone, for up to three pairs of endings. The values are those of the pair with the highest work of separation less the cost of its two cuts, which is the potential's less what the bare slabs gain in DFT. Band edges are those of the unstrained bulk crystals in HSE06, plus any spin–orbit shift from r²SCAN in VASP, lined up by the atoms' potentials in each slab's middle, and followed to the interface along any field there.", "check_against_measurements": {"summary": "The barriers were compared with published measurements on 249 pairs, whatever face was measured and with a pair's two barriers related by its measured gap, and were 0.45 eV off for electrons and 0.53 for holes (root mean square), with the largest misses on wide gaps. Their differences between two substrates under one metal beat predicting none, though for electrons only narrowly without the gaps of over 5 eV, but those between two metals on one substrate didn't: they were 0.44 eV off against 0.38, though 70% of those measured at 0.2 eV or more had the right sign. The works were compared with those of 62 pairs, mostly from liquid drops on ceramics or glass and then raised by 28% (the median by which the solid metals' calculated surface energies exceed their liquids' measured surface tensions), and were 0.76 J/m² too high on average, most of all on nitrides, SiC and diamond, and their differences were worse than predicting none (1.04 against 0.54 J/m²). The dipole is unchecked. Where two metals' barriers were calculated to differ by 0.65 eV or more, the measured difference was typically a third of that, so a ranking of metals is the calculation's, and may not hold in real contacts. The 25 electron barriers that were calculated at 0.6 eV or less, with 1.5 eV or more for holes, were 0.5 eV too low on average. About a fifth of the library was added after this comparison: most of its magnets, ordered alloys and semimetals, every crystal of over 24 atoms, and those with Pr, Nd or a noble gas. Eleven electron barriers with those metals, seven of them Cr's, were then 0.77 eV off, or 0.43 without Cr on BN, which was 2.2 eV too low. Three more were stopped unfinished.", "properties": {"electron barrier": {"bar": "missed, with an error in a change of substrate of 0.63 eV, against a bar of 0.40 and 1.31 for predicting no change", "least_change_taken_as_resolved": "0.65 eV"}, "hole barrier": {"bar": "missed, with an error in a change of substrate of 0.80 eV, against a bar of 0.40 and 1.71 for predicting no change", "least_change_taken_as_resolved": "0.8 eV"}}, "failed": {"a barrier's change between two metals on one substrate": "an error of 0.44 eV, against a bar of 0.40 and 0.38 for predicting no change", "work of separation": "an error in a change of 1.04 J/m², against a bar of 0.45 and 0.54 for predicting no change"}}, "known_limit": "Against measurements of liquid metals on crystals with a gap, this method's works of separation did worse than predicting no change. They are those of ideal, clean faces, and can be many times the measured ones, above all on diamond, SiC and nitrides.", "warnings": ["VN is taken to have no magnetic order, and so has no spin here, whether or not r²SCAN would give it a moment.", "Nothing tests how far the two crystals would react in time, or whether this interface could be grown. Other faces, endings or oxygen contents can give very different values."], "caution": "Some of these results are doubtful; see the notes after them.", "substrate": {"formula": "FeGa3", "space_group": "P4_2/mnm", "lattice_lengths_A": [6.168, 6.168, 6.461], "face": "(001)", "cells_in_the_ending": 1, "outer_planes_before_relaxing": "Ga₂, Fe₂Ga₂ at 1.7 Å (the cut goes through a plane of Ga₄, and leaves it partly filled, with Ga₂)", "on_the_relaxed_bare_face": "each element's outermost atom lies at a depth of 0.0 Å for Ga and 1.3 Å for Fe", "hse06_gap_eV": 0.92, "r2scan_rvv10_gap_without_spin_orbit_coupling_eV": 0.58, "spin_orbit_coupling_included": true, "bare_ionisation_energy_eV": 4.7, "bare_electron_affinity_eV": 3.78}, "film": {"formula": "VN", "space_group": "Fm-3m", "lattice_lengths_A": [4.099, 4.099, 4.099], "face": "(100)", "cells_in_the_ending": 1, "outer_planes_before_relaxing": "VN, VN at 2.0 Å", "on_the_relaxed_bare_face": "each element's outermost atom lies at a depth of 0.0 Å for N and 0.3 Å for V", "note": "The lattice lengths are the unstrained crystal's, and the bare levels the strained film's.", "bare_work_function_eV": 3.82}, "fit": "5 cells of VN(100) on 1 of FeGa₃(001), with [031] along [100], in 38.0 Å² and 116 atoms; the film is strained by −4.9% and −4.9% in the plane and +3.3% along its normal", "values": {"electron_barrier_eV": 0.46, "hole_barrier_eV": 0.46, "work_of_separation_J_per_m2": 1.0, "shortest_distance_across_A": 2.14, "interface_dipole_eV": -0.43}, "standard_errors": {"work_of_separation_J_per_m2": 0.02, "electron_barrier_eV": 0.1, "hole_barrier_eV": 0.1, "interface_dipole_eV": 0.05, "shortest_distance_across_A": 0.02}, "definitions": {"electron_barrier_eV": "The substrate's conduction edge less the Fermi level.", "hole_barrier_eV": "The Fermi level less the substrate's valence edge.", "work_of_separation_J_per_m2": "The energy to part the interface into two relaxed slabs, with the film still strained.", "shortest_distance_across_A": "The shortest distance between an atom of the substrate and one of the film.", "interface_dipole_eV": "How far joining raises the film's levels against the substrate's, from where a common vacuum level puts them.", "standard_errors": "Rough allowances for tied endings, a field in a slab, charge in r²SCAN's bands or a semimetal's gap on the k-mesh. They aren't statistical, and leave out the method's own error."}, "search": ["the learned potential PET-MAD, with D3's dispersion, relaxed 30 placings of 2 pairs of endings, and has a work of separation of 1.25 J/m² for this one", "FeGa₃ ends, before relaxing and in one cell of its face, in Ga₂, Fe₂Ga₂ at 1.7 Å (the cut goes through a plane of Ga₄, and leaves it partly filled, with Ga₂)", "VN ends, before relaxing and in one cell of its face, in VN, VN at 2.0 Å"], "other_endings": ["in the same DFT with FeGa₃ ending in another arrangement of the same planes, which ranks 0.00 J/m² behind: electron barrier 0.26 eV, hole barrier 0.66 eV, dipole −0.34 eV and work of separation 1.03 J/m², with a bare ionisation energy of 4.81 eV for FeGa₃ and N–Ga nearest across (its joined cell's furthest atom, of Ga, moved 0.41 Å; less sure, for states deep in a bare slab's gap)", "another pair of endings ties with the first, in this ranking or in the potential's alone, so its values could have come first"], "bonding": "shortest distance across 2.14 Å (N–Ga, the film's atom first); contacts within 1.17 times their covalent radii and 0.7 Å of both atoms' shortest: N–Ga 5.3 per nm² at 2.14–2.15 Å, V–Ga 5.3 per nm² at 2.69–2.75 Å", "structure": {"cell_A": [[6.168, 0.0, 0.0], [0.0, 6.168, 0.0], [0.0, 0.0, 48.0]], "symbols": "Ga Ga Fe Fe Ga Ga Ga Ga Ga Ga Fe Fe Ga Ga Ga Ga Ga Ga Fe Fe Ga Ga Ga Ga Ga Ga Fe Fe Ga Ga Ga Ga Ga Ga Fe Fe Ga Ga Ga Ga Ga Ga Fe Fe Ga Ga Ga Ga Ga Ga Fe Fe Ga Ga Ga Ga V N V N V N V N V N V N V N V N V N V N V N V N V N V N V N V N V N V N V N V N V N V N V N V N V N V N V N V N V N V N", "substrate_atoms": 56, "positions_from_the_learned_potential_A": [[4.3, 3.47, 6.68], [5.2, 1.05, 6.57], [5.19, 5.21, 7.89], [0.89, 0.9, 8.03], [0.48, 3.2, 7.75], [3.0, 6.12, 7.71], [0.97, 5.2, 9.47], [5.19, 0.99, 9.48], [4.06, 4.05, 9.6], [2.16, 2.09, 9.6], [4.05, 2.12, 11.17], [2.13, 4.04, 11.18], [0.0, 3.09, 11.14], [3.09, 6.16, 11.15], [2.13, 2.13, 12.7], [4.04, 4.04, 12.7], [5.21, 0.96, 12.87], [0.96, 5.21, 12.87], [5.2, 5.2, 14.4], [0.97, 0.97, 14.4], [0.0, 3.08, 14.4], [3.08, 0.0, 14.4], [0.96, 5.21, 15.93], [5.21, 0.96, 15.93], [4.04, 4.04, 16.1], [2.13, 2.13, 16.1], [4.05, 2.12, 17.63], [2.12, 4.05, 17.63], [0.0, 3.08, 17.63], [3.08, 0.0, 17.63], [2.13, 2.13, 19.16], [4.04, 4.04, 19.16], [5.21, 0.96, 19.33], [0.96, 5.21, 19.33], [5.2, 5.2, 20.86], [0.97, 0.97, 20.86], [0.0, 3.08, 20.86], [3.08, 0.0, 20.86], [0.96, 5.21, 22.39], [5.21, 0.96, 22.39], [4.04, 4.04, 22.56], [2.13, 2.13, 22.56], [4.05, 2.12, 24.09], [2.13, 4.04, 24.09], [6.16, 3.11, 24.12], [3.08, 6.16, 24.12], [2.1, 2.09, 25.6], [4.05, 4.02, 25.7], [5.19, 0.93, 25.74], [0.99, 5.18, 25.83], [5.24, 5.27, 27.3], [0.96, 0.95, 27.29], [0.09, 3.18, 27.51], [2.93, 5.69, 27.64], [5.13, 1.07, 28.59], [2.61, 2.12, 28.43], [0.82, 4.92, 41.13], [2.67, 4.3, 41.43], [1.43, 0.59, 39.33], [0.82, 4.91, 39.1], [0.82, 4.91, 37.03], [1.43, 0.6, 37.03], [1.3, 0.53, 35.07], [0.69, 4.88, 34.84], [0.7, 4.89, 32.63], [1.32, 0.56, 32.84], [1.33, 0.5, 30.77], [0.72, 4.87, 30.53], [2.05, 2.45, 41.13], [3.9, 1.83, 41.43], [2.67, 4.29, 39.33], [2.05, 2.44, 39.1], [2.05, 2.45, 37.03], [2.67, 4.3, 37.03], [2.51, 4.25, 35.07], [1.93, 2.4, 34.87], [1.96, 2.39, 32.67], [2.56, 4.25, 32.84], [2.55, 4.29, 30.83], [1.92, 2.41, 30.62], [4.52, 3.68, 41.13], [0.2, 3.07, 41.43], [5.13, 5.53, 39.33], [4.52, 3.68, 39.1], [4.52, 3.68, 37.03], [5.13, 5.53, 37.03], [5.0, 5.49, 35.07], [4.39, 3.64, 34.87], [4.42, 3.62, 32.67], [5.01, 5.49, 32.84], [5.05, 5.42, 30.79], [4.4, 3.65, 30.6], [5.75, 1.22, 41.13], [1.44, 0.6, 41.43], [0.2, 3.06, 39.33], [5.75, 1.21, 39.1], [5.75, 1.21, 37.03], [0.2, 3.06, 37.03], [0.07, 3.04, 35.07], [5.64, 1.18, 34.88], [5.64, 1.17, 32.67], [0.1, 3.02, 32.85], [0.1, 3.08, 30.82], [5.64, 1.17, 30.66], [3.29, 6.15, 41.13], [5.14, 5.53, 41.43], [3.9, 1.82, 39.33], [3.28, 6.14, 39.1], [3.28, 6.15, 37.03], [3.9, 1.83, 37.03], [3.76, 1.77, 35.07], [3.16, 6.1, 34.87], [3.15, 6.12, 32.66], [3.8, 1.78, 32.89], [3.78, 1.85, 30.79], [3.2, 6.11, 30.63]], "relaxed_positions_A": [[4.3, 3.47, 6.68], [5.2, 1.05, 6.57], [5.19, 5.21, 7.89], [0.89, 0.9, 8.03], [0.48, 3.2, 7.75], [3.0, 6.12, 7.71], [0.97, 5.2, 9.47], [5.19, 0.99, 9.48], [4.06, 4.05, 9.6], [2.16, 2.09, 9.6], [4.05, 2.12, 11.17], [2.13, 4.04, 11.18], [0.0, 3.09, 11.14], [3.09, 6.16, 11.15], [2.13, 2.13, 12.7], [4.04, 4.04, 12.7], [5.21, 0.96, 12.87], [0.96, 5.21, 12.87], [5.2, 5.2, 14.4], [0.97, 0.97, 14.4], [0.0, 3.08, 14.4], [3.08, 0.0, 14.4], [0.96, 5.21, 15.93], [5.21, 0.96, 15.93], [4.04, 4.04, 16.1], [2.13, 2.13, 16.1], [4.05, 2.12, 17.63], [2.12, 4.05, 17.63], [0.0, 3.08, 17.63], [3.08, 0.0, 17.63], [2.13, 2.13, 19.16], [4.04, 4.04, 19.16], [5.21, 0.96, 19.33], [0.96, 5.21, 19.33], [5.2, 5.2, 20.86], [0.97, 0.97, 20.86], [0.0, 3.08, 20.86], [3.08, 0.0, 20.86], [0.96, 5.21, 22.39], [5.21, 0.96, 22.39], [4.04, 4.04, 22.56], [2.13, 2.13, 22.56], [4.05, 2.11, 24.1], [2.12, 4.04, 24.09], [6.17, 3.11, 24.1], [3.07, 6.16, 24.11], [2.11, 2.1, 25.6], [4.06, 4.01, 25.67], [5.18, 0.93, 25.73], [1.0, 5.15, 25.85], [5.26, 5.28, 27.27], [0.94, 0.96, 27.31], [0.02, 3.15, 27.47], [2.98, 5.76, 27.49], [5.11, 1.03, 28.63], [2.58, 2.01, 28.57], [0.78, 4.9, 41.38], [2.63, 4.29, 41.68], [1.39, 0.58, 39.59], [0.78, 4.9, 39.36], [0.78, 4.9, 37.28], [1.39, 0.58, 37.28], [1.39, 0.58, 35.34], [0.78, 4.9, 34.97], [0.77, 4.91, 32.75], [1.37, 0.58, 32.94], [1.39, 0.52, 30.91], [0.8, 4.89, 30.59], [2.02, 2.44, 41.38], [3.87, 1.82, 41.68], [2.63, 4.28, 39.59], [2.01, 2.43, 39.36], [2.01, 2.43, 37.28], [2.63, 4.29, 37.28], [2.62, 4.27, 35.34], [2.01, 2.43, 34.97], [2.04, 2.41, 32.76], [2.63, 4.29, 32.92], [2.61, 4.29, 30.94], [1.99, 2.42, 30.59], [4.48, 3.67, 41.38], [0.17, 3.05, 41.68], [5.1, 5.51, 39.59], [4.48, 3.66, 39.36], [4.48, 3.67, 37.28], [5.1, 5.52, 37.28], [5.1, 5.51, 35.34], [4.48, 3.67, 35.01], [4.49, 3.63, 32.77], [5.08, 5.5, 32.93], [5.13, 5.45, 30.89], [4.45, 3.66, 30.66], [5.72, 1.2, 41.38], [1.4, 0.59, 41.68], [0.16, 3.05, 39.59], [5.71, 1.2, 39.36], [5.71, 1.2, 37.28], [0.16, 3.05, 37.28], [0.16, 3.05, 35.34], [5.71, 1.2, 35.02], [5.69, 1.19, 32.75], [0.18, 3.05, 32.92], [0.14, 3.11, 30.94], [5.71, 1.21, 30.69], [3.25, 6.14, 41.38], [5.1, 5.52, 41.68], [3.86, 1.81, 39.59], [3.25, 6.13, 39.36], [3.24, 6.14, 37.28], [3.86, 1.82, 37.28], [3.85, 1.82, 35.34], [3.25, 6.12, 35.02], [3.23, 6.17, 32.77], [3.87, 1.81, 33.02], [3.85, 1.85, 30.94], [3.27, 6.13, 30.73]], "largest_force_eV_per_A": 0.068}, "notes_on_the_results": {"warnings": ["Alone, the slab of FeGa₃ has states deep in its gap, as a face that isn't fully reconstructed does. Its bare levels, the dipole and the work may therefore be far from a real surface's, and so may the line-up where the crystals hardly bond."]}, "run_times": ["structure search with the learned potential PET-MAD and D3 (116 atoms): 261 s on 16 vCPUs (AMD EPYC).", "r²SCAN+rVV10 potentials and edges of a bulk crystal in our DFT code (16 atoms): 7 s on 16 vCPUs (AMD EPYC).", "HSE06 band edges of a bulk crystal in our DFT code (16 atoms): 9 s on 60 vCPUs (AMD EPYC).", "r²SCAN+rVV10 relaxation of a slab in our DFT code, 5 runs (56 to 116 atoms): 117 to 1,199 s each on 16 vCPUs (AMD EPYC, Intel Xeon).", "r²SCAN+rVV10 single point of a slab in our DFT code, 5 runs (56 to 116 atoms): 78 to 538 s each on 16 vCPUs (AMD EPYC, Intel Xeon)."]}